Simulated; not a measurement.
{"material": "I-4 ZnAl₂Se₄(001) on I-42m Cu₂CdGeSe₄(001)", "family": "junctions of semiconductors and insulators", "design": {"substrate": "Cu2CdGeSe4", "film": "ZnAl2Se4", "fit": 1}, "method": "One abrupt interface between two stoichiometric slabs in vacuum, at 0 K, with the film strained to the substrate. Indices are on the axes of each space group's standard setting. Each crystal was relaxed beforehand in r²SCAN+rVV10 in VASP. The learned potential PET-MAD ranked its faces and endings, and with D3 chose the arrangement, and but for magnetic metals and some other magnets set the film's thinning and inner displacements and each slab's far face, which DFT holds as they are. r²SCAN+rVV10 in our DFT code (PAW, 480 eV, dipole correction) relaxed up to 6 Å on each side of the interface, and the same atoms of each slab alone, for up to three pairs of endings. The values are those of the pair with the highest work of separation less the cost of its two cuts, which is the potential's less what the bare slabs gain in DFT. Band edges are those of the unstrained bulk crystals in HSE06, plus any spin–orbit shift from r²SCAN in VASP, lined up by the atoms' potentials in each slab's middle, and followed to the interface along any field there.", "check_against_measurements": {"summary": "The valence offsets were compared with published measurements on 103 pairs, whatever face was measured, and the conduction offsets on 40, many of them derived from measured gaps. They were 0.91 and 0.93 eV off (root mean square). Half of the valence offsets were within 0.38 eV, but 19 missed by over 1 eV, and the worst by 3.9 eV. Sorted afterwards, those with a face that is said to be made neutral by a partly filled plane, or with a warning of a field, did no better than predicting no change, and those with a gap of over 6 eV were about 1.2 eV off. The work and the dipole are unchecked. About a fifth of the library was added after this comparison: most of its magnets, ordered alloys and semimetals, every crystal of over 24 atoms, and those with Pr, Nd or a noble gas.", "properties": {"valence offset": {"bar": "missed, with a mean error in a change of 0.92 eV, against a bar of 0.35 and 1.76 for predicting no change", "least_change_taken_as_resolved": "0.95 eV"}, "conduction offset": {"bar": "missed, with a mean error in a change of 0.70 eV, against a bar of 0.35 and 1.42 for predicting no change", "least_change_taken_as_resolved": "0.95 eV"}}}, "warnings": ["Nothing tests how far the two crystals would react in time, or whether this interface could be grown. Other faces, endings or oxygen contents can give very different values."], "caution": "Some of these results are doubtful; see the notes after them.", "substrate": {"formula": "Cu2CdGeSe4", "space_group": "I-42m", "lattice_lengths_A": [5.754, 5.754, 11.037], "face": "(001)", "cells_in_the_ending": 1, "outer_planes_before_relaxing": "Cu, Se₂ at 1.3 Å, CdGe at 2.8 Å (the cut goes through a plane of Cu₂, and leaves it partly filled, with Cu)", "on_the_relaxed_bare_face": "each element's outermost atom lies at a depth of 0.0 Å for Cu, 0.1 Å for Se, 1.5 Å for Cd and 1.6 Å for Ge", "hse06_gap_eV": 0.83, "r2scan_rvv10_gap_without_spin_orbit_coupling_eV": 0.17, "spin_orbit_coupling_included": true, "bare_ionisation_energy_eV": 5.3, "bare_electron_affinity_eV": 4.48}, "film": {"formula": "ZnAl2Se4", "space_group": "I-4", "lattice_lengths_A": [5.543, 5.543, 10.852], "face": "(001)", "cells_in_the_ending": 2, "outer_planes_before_relaxing": "Al, Se₄ at 1.3 Å, Zn₂Al₂ at 2.7 Å", "on_the_relaxed_bare_face": "each element's outermost atom lies at a depth of 0.0 Å for Se, 1.4 Å for Zn and 1.5 Å for Al", "note": "The lattice lengths are the unstrained crystal's, and the bare levels the strained film's.", "hse06_gap_eV": 3.23, "r2scan_rvv10_gap_without_spin_orbit_coupling_eV": 2.89, "spin_orbit_coupling_included": true, "bare_ionisation_energy_eV": 7.58, "bare_electron_affinity_eV": 4.35}, "fit": "2 cells of ZnAl₂Se₄(001) on 2 of Cu₂CdGeSe₄(001), with [1-10] along [110], in 66.2 Å² and 120 atoms; the film is strained by +3.8% and +3.8% in the plane and −4.1% along its normal", "values": {"valence_offset_eV": -0.78, "conduction_offset_eV": 1.63, "work_of_separation_J_per_m2": 1.08, "shortest_distance_across_A": 2.35, "interface_dipole_eV": 1.5, "alignment": "straddling (type I), with the lower conduction edge in Cu₂CdGeSe₄ and the higher valence edge in Cu₂CdGeSe₄"}, "standard_errors": {}, "definitions": {"valence_offset_eV": "The film's valence edge less the substrate's.", "conduction_offset_eV": "The film's conduction edge less the substrate's.", "work_of_separation_J_per_m2": "The energy to part the interface into two relaxed slabs, with the film still strained.", "shortest_distance_across_A": "The shortest distance between an atom of the substrate and one of the film.", "interface_dipole_eV": "How far joining raises the film's levels against the substrate's, from where a common vacuum level puts them."}, "search": ["the learned potential PET-MAD, with D3's dispersion, relaxed 32 placings, and has a work of separation of 1.09 J/m² for this one", "Cu₂CdGeSe₄ ends, before relaxing and in one cell of its face, in Cu, Se₂ at 1.3 Å, CdGe at 2.8 Å (the cut goes through a plane of Cu₂, and leaves it partly filled, with Cu)", "ZnAl₂Se₄(001) is made neutral by a partly filled outer plane, and ends, before relaxing and in 2 cells of its face, in Al, Se₄ at 1.3 Å, Zn₂Al₂ at 2.7 Å"], "other_endings": [], "bonding": "shortest distance across 2.35 Å (Se–Cu, the film's atom first); contacts within 1.17 times their covalent radii and 0.7 Å of both atoms' shortest: Se–Cu 6.0 per nm² at 2.35–2.52 Å, Al–Se 3.0 per nm² at 2.44 Å", "structure": {"cell_A": [[5.754, 5.754, 0.0], [-5.754, 5.754, 0.0], [0.0, 0.0, 53.76]], "symbols": "Cu Se Se Cd Ge Se Se Cu Cu Se Se Cd Ge Se Se Cu Cu Se Se Cd Ge Se Se Cu Cu Se Se Cd Ge Se Se Cu Cu Se Se Cd Ge Se Se Cu Cu Se Se Cd Ge Se Se Cu Cu Se Se Cd Ge Se Se Cu Cu Se Se Cd Ge Se Se Cu Al Se Se Se Se Zn Al Zn Al Se Se Se Se Al Al Se Se Se Se Zn Al Zn Al Se Se Se Se Al Al Se Se Se Se Zn Al Zn Al Se Se Se Se Al Al Se Se Se Se Zn Al Zn Al Se Se Se Se Al", "substrate_atoms": 64, "positions_from_the_learned_potential_A": [[-2.88, 5.77, 6.57], [1.17, 4.33, 6.62], [-1.15, 7.19, 6.62], [2.87, 2.88, 8.08], [-0.0, 11.51, 8.15], [4.41, 4.42, 9.64], [-4.42, 7.08, 9.64], [-0.0, 8.63, 10.89], [2.88, 5.75, 10.89], [-1.55, 7.3, 12.15], [1.55, 4.2, 12.15], [0.0, 0.0, 13.65], [2.88, 2.88, 13.65], [1.55, 1.55, 15.14], [4.2, 4.2, 15.14], [-2.88, 5.75, 16.41], [-0.0, 2.88, 16.41], [1.33, 4.43, 17.67], [-1.33, 7.08, 17.67], [2.88, 2.88, 19.17], [0.0, 0.0, 19.17], [4.43, 4.43, 20.66], [1.33, 1.33, 20.66], [0.0, 8.63, 21.91], [2.88, 5.75, 21.95], [-1.52, 7.27, 23.17], [1.57, 4.16, 23.19], [5.63, 5.67, 24.66], [-2.79, 8.63, 24.67], [1.48, 1.54, 26.12], [4.08, 4.26, 26.2], [-0.02, 2.89, 27.75], [2.88, 5.77, 6.57], [1.17, 10.08, 6.62], [-1.15, 1.44, 6.62], [2.87, 8.63, 8.08], [-0.0, 5.75, 8.15], [-1.34, 4.42, 9.64], [1.34, 7.08, 9.64], [-0.0, 2.88, 10.89], [-2.88, 5.75, 10.89], [-1.55, 1.55, 12.15], [-4.2, 4.2, 12.15], [0.0, 5.75, 13.65], [2.88, 8.63, 13.65], [1.55, 7.3, 15.14], [-1.55, 4.2, 15.14], [2.88, 5.75, 16.41], [-0.0, 8.63, 16.41], [-4.43, 4.43, 17.67], [-1.33, 1.33, 17.67], [-2.88, 2.88, 19.17], [0.0, 5.75, 19.17], [-1.33, 4.43, 20.66], [1.33, 7.08, 20.66], [0.0, 2.88, 21.91], [-2.87, 5.76, 21.91], [-1.57, 1.6, 23.19], [-4.23, 4.24, 23.17], [0.12, 5.84, 24.66], [2.78, 8.63, 24.67], [1.67, 7.24, 26.2], [-1.48, 4.22, 26.11], [-0.0, 8.62, 27.13], [2.88, 5.76, 45.6], [4.25, 4.32, 46.8], [-4.2, 7.18, 47.19], [-1.55, 4.32, 47.19], [1.5, 7.19, 46.8], [-5.39, 5.75, 45.77], [-2.89, 8.37, 45.71], [-0.37, 5.77, 45.78], [-2.87, 3.15, 45.7], [-1.53, 7.15, 44.12], [1.45, 4.19, 44.36], [-1.45, 1.57, 44.36], [-4.23, 4.36, 44.12], [0.0, 2.88, 42.89], [0.0, 8.63, 43.02], [-4.33, 7.14, 41.76], [4.33, 4.36, 41.76], [1.42, 7.14, 41.76], [-1.42, 4.36, 41.76], [-2.88, 8.63, 40.39], [-0.0, 11.51, 40.38], [2.88, 8.63, 40.39], [-0.0, 5.75, 40.38], [1.39, 10.08, 39.01], [-1.39, 1.42, 39.01], [1.39, 4.33, 39.01], [-1.39, 7.17, 39.01], [2.88, 5.75, 37.78], [-2.88, 5.75, 37.78], [-1.46, 10.02, 36.56], [1.45, 1.48, 36.56], [-1.46, 4.26, 36.56], [1.45, 7.24, 36.56], [-0.0, 11.5, 35.18], [-2.88, 8.63, 35.18], [-0.0, 5.75, 35.18], [2.88, 8.63, 35.18], [-1.48, 7.21, 33.81], [1.48, 4.3, 33.81], [4.27, 7.21, 33.81], [-4.27, 4.3, 33.81], [-0.0, 2.88, 32.58], [-0.0, 8.63, 32.57], [-4.29, 7.15, 31.38], [4.34, 4.36, 31.33], [1.41, 7.15, 31.33], [-1.46, 4.35, 31.38], [2.74, 3.0, 29.97], [-0.03, 0.08, 30.01], [-2.75, 2.76, 29.97], [0.03, 5.67, 30.01], [1.41, 10.1, 28.65], [4.28, 7.0, 28.55], [1.47, 4.5, 28.55], [-1.41, 7.16, 28.65], [-2.88, 5.75, 27.39]], "relaxed_positions_A": [[-2.88, 5.77, 6.57], [1.17, 4.33, 6.62], [-1.15, 7.19, 6.62], [2.87, 2.88, 8.08], [-0.0, 11.51, 8.15], [4.41, 4.42, 9.64], [-4.42, 7.08, 9.64], [0.0, 8.63, 10.89], [2.88, 5.75, 10.89], [-1.55, 7.3, 12.15], [1.55, 4.2, 12.15], [0.0, 0.0, 13.65], [2.88, 2.88, 13.65], [1.55, 1.55, 15.14], [4.2, 4.2, 15.14], [-2.88, 5.75, 16.41], [0.0, 2.88, 16.41], [1.33, 4.43, 17.67], [-1.33, 7.08, 17.67], [2.88, 2.88, 19.17], [0.0, 0.0, 19.17], [4.43, 4.43, 20.66], [1.33, 1.33, 20.66], [0.0, 8.63, 21.91], [2.88, 5.75, 21.95], [-1.52, 7.27, 23.15], [1.57, 4.15, 23.19], [5.62, 5.67, 24.66], [-2.78, 8.63, 24.67], [1.48, 1.54, 26.11], [4.09, 4.26, 26.21], [-0.01, 2.88, 27.72], [2.88, 5.77, 6.57], [1.17, 10.08, 6.62], [-1.15, 1.44, 6.62], [2.87, 8.63, 8.08], [-0.0, 5.75, 8.15], [-1.34, 4.42, 9.64], [1.34, 7.08, 9.64], [0.0, 2.88, 10.89], [-2.88, 5.75, 10.89], [-1.55, 1.55, 12.15], [-4.2, 4.2, 12.15], [0.0, 5.75, 13.65], [2.88, 8.63, 13.65], [1.55, 7.3, 15.14], [-1.55, 4.2, 15.14], [2.88, 5.75, 16.41], [0.0, 8.63, 16.41], [-4.43, 4.43, 17.67], [-1.33, 1.33, 17.67], [-2.88, 2.88, 19.17], [0.0, 5.75, 19.17], [-1.33, 4.43, 20.66], [1.33, 7.08, 20.66], [-0.0, 2.88, 21.91], [-2.88, 5.75, 21.9], [-1.57, 1.6, 23.19], [-4.24, 4.24, 23.15], [0.13, 5.84, 24.66], [2.77, 8.63, 24.67], [1.66, 7.25, 26.21], [-1.48, 4.22, 26.11], [-0.0, 8.63, 27.18], [2.88, 5.76, 45.62], [4.25, 4.32, 46.82], [-4.2, 7.18, 47.21], [-1.55, 4.32, 47.21], [1.5, 7.2, 46.82], [-5.39, 5.75, 45.78], [-2.89, 8.37, 45.73], [-0.37, 5.77, 45.8], [-2.87, 3.15, 45.72], [-1.53, 7.15, 44.14], [1.45, 4.19, 44.38], [-1.45, 1.57, 44.38], [-4.23, 4.36, 44.14], [0.0, 2.88, 42.9], [0.0, 8.63, 43.04], [-4.33, 7.14, 41.78], [4.33, 4.36, 41.78], [1.42, 7.14, 41.78], [-1.42, 4.36, 41.78], [-2.88, 8.63, 40.41], [-0.0, 11.51, 40.4], [2.87, 8.63, 40.41], [-0.0, 5.75, 40.4], [1.39, 10.09, 39.03], [-1.39, 1.42, 39.03], [1.39, 4.33, 39.03], [-1.39, 7.18, 39.03], [2.88, 5.75, 37.8], [-2.88, 5.75, 37.8], [-1.46, 10.02, 36.57], [1.45, 1.49, 36.57], [-1.46, 4.27, 36.57], [1.45, 7.24, 36.57], [-0.0, 11.51, 35.2], [-2.88, 8.63, 35.2], [-0.0, 5.75, 35.2], [2.88, 8.63, 35.2], [-1.49, 7.21, 33.83], [1.48, 4.3, 33.83], [4.27, 7.21, 33.83], [-4.27, 4.3, 33.83], [-0.0, 2.88, 32.6], [-0.0, 8.63, 32.59], [-4.29, 7.15, 31.39], [4.34, 4.36, 31.35], [1.41, 7.14, 31.35], [-1.47, 4.36, 31.39], [2.74, 3.0, 29.98], [-0.03, 0.09, 30.02], [-2.75, 2.75, 29.99], [0.03, 5.67, 30.02], [1.41, 10.1, 28.67], [4.28, 7.01, 28.56], [1.46, 4.5, 28.56], [-1.41, 7.16, 28.67], [-2.88, 5.75, 27.39]], "largest_force_eV_per_A": 0.02}, "notes_on_the_results": {"known_limit": "Our DFT code often warns that a k-mesh, which is shifted off Γ, lacks the crystal's symmetry. For 107 bulk crystals with that warning, the HSE06 gaps were within 0.1 eV of VASP's. Its effect on the slabs is untested. ", "warnings": ["Cu₂CdGeSe₄'s bare levels, and so the dipole, are those of its partly filled plane, and may be far from a real surface's. So may the line-up, where the crystals hardly bond.", "Alone, the slab of ZnAl₂Se₄ has states deep in its gap, as a face that isn't fully reconstructed does. Its bare levels, the dipole and the work may therefore be far from a real surface's, and so may the line-up where the crystals hardly bond.", "Alone, the slab of ZnAl₂Se₄ has rearranged, moving an atom of Al by 2.6 Å. Its bare levels are that slab's, and the work is measured against it."]}, "run_times": ["structure search with the learned potential PET-MAD and D3 (120 atoms): 225 s on 16 vCPUs (AMD EPYC).", "r²SCAN+rVV10 potentials and edges of a bulk crystal in our DFT code, 2 runs (7 to 8 atoms): 7 to 15 s each on 16 vCPUs (AMD EPYC).", "HSE06 band edges of a bulk crystal in our DFT code, 2 runs (7 to 8 atoms): 12 to 19 s each on 16 vCPUs (AMD EPYC).", "r²SCAN+rVV10 relaxation of a slab in our DFT code, 3 runs (56 to 120 atoms): 34 to 178 s each on 16 vCPUs (AMD EPYC).", "r²SCAN+rVV10 single point of a slab in our DFT code, 3 runs (56 to 120 atoms): 57 to 296 s each on 16 vCPUs (AMD EPYC)."]}